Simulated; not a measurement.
{"formula": "Mg2MoO4(SeO3)", "space_group": "P2_1", "property": "infrared spectrum", "method": {"name": "r²SCAN, from the harmonic vibrations at Γ and the Born charges", "program": "dft", "known_error": "In our tests of r²SCAN on 200 measured infrared and Raman lines of 41 crystals, half of the frequencies were within 1.6% and nine in ten within 7%, soft ones worst, but no intensity was compared with a measurement."}, "notes": ["By symmetry, the optical modes are 32A + 31B, seen in both Raman and infrared spectra.", "Only a few kinds of bond are examined in naming a mode's motion, so it may also stretch others.", "The lines are at their harmonic, transverse frequencies. Stability away from Γ wasn't calculated. Intensities are areas, averaged over directions and for a mole of the formula as it's written. A relative one has the largest as 100. Brackets give the direction of the field that is absorbed. Only the main shares of the kinetic energy are given.", "The remaining notes are on the crystal's structure and ground state.", "In a wide-gap oxide of Ti, V, Nb, Ta, Mo or W, the gap in r²SCAN is typically 0 to 15% below the measured edge of absorption, by our tests."], "caution": "Some of these results are doubtful; see the notes after them.", "values": {"infrared_active_lines": 63, "strongest_line_cm-1": 844, "its_intensity_km_per_mol": 1005, "total_intensity_km_per_mol": 6663, "highest_polar_longitudinal_frequency_cm-1": 985, "lines": [{"frequency_cm-1": 73, "symmetry": "B (⊥ b)", "relative_intensity": 0, "raman_active": true, "kinetic_energy": "O 50%, Mo 48%"}, {"frequency_cm-1": 77, "symmetry": "A (∥ b)", "relative_intensity": 0, "raman_active": true, "kinetic_energy": "O 45%, Mo 28%, Se 23%"}, {"frequency_cm-1": 87, "symmetry": "A (∥ b)", "relative_intensity": 0, "raman_active": true, "kinetic_energy": "O 41%, Se 32%, Mo 18%"}, {"frequency_cm-1": 90, "symmetry": "B (⊥ b)", "relative_intensity": 0, "raman_active": true, "kinetic_energy": "O 42%, Se 30%, Mo 24%"}, {"frequency_cm-1": 104, "symmetry": "A (∥ b)", "relative_intensity": 0, "raman_active": true, "kinetic_energy": "O 45%, Mo 31%, Se 17%"}, {"frequency_cm-1": 119, "symmetry": "A (∥ b)", "relative_intensity": 0, "raman_active": true, "kinetic_energy": "O 49%, Mo 24%, Se 19%"}, {"frequency_cm-1": 124, "symmetry": "A (∥ b)", "relative_intensity": 0, "raman_active": true, "kinetic_energy": "O 57%, Mg 20%"}, {"frequency_cm-1": 130, "symmetry": "B (⊥ b)", "relative_intensity": 0, "raman_active": true, "kinetic_energy": "O 59%, Se 33%"}, {"frequency_cm-1": 132, "symmetry": "A (∥ b)", "relative_intensity": 2, "raman_active": true, "kinetic_energy": "Se 47%, O 40%"}, {"frequency_cm-1": 137, "symmetry": "B (⊥ b)", "relative_intensity": 1, "raman_active": true, "kinetic_energy": "O 54%, Se 19%, Mo 18%"}, {"frequency_cm-1": 155, "symmetry": "B (⊥ b)", "relative_intensity": 2, "raman_active": true, "kinetic_energy": "O 57%, Se 38%"}, {"frequency_cm-1": 171, "symmetry": "A (∥ b)", "relative_intensity": 0, "raman_active": true, "kinetic_energy": "O 73%, Mo 15%"}, {"frequency_cm-1": 177, "symmetry": "B (⊥ b)", "relative_intensity": 0, "raman_active": true, "kinetic_energy": "O 54%, Mg 21%"}, {"frequency_cm-1": 178, "symmetry": "A (∥ b)", "relative_intensity": 0, "raman_active": true, "kinetic_energy": "O 80%"}, {"frequency_cm-1": 188, "symmetry": "B (⊥ b)", "relative_intensity": 2, "raman_active": true, "kinetic_energy": "O 75%"}, {"frequency_cm-1": 193, "symmetry": "B (⊥ b)", "relative_intensity": 10, "raman_active": true, "kinetic_energy": "O 73%, Mg 24%"}, {"frequency_cm-1": 201, "symmetry": "A (∥ b)", "relative_intensity": 2, "raman_active": true, "kinetic_energy": "O 81%"}, {"frequency_cm-1": 215, "symmetry": "B (⊥ b)", "relative_intensity": 4, "raman_active": true, "kinetic_energy": "O 58%, Mg 28%"}, {"frequency_cm-1": 222, "symmetry": "A (∥ b)", "relative_intensity": 0, "raman_active": true, "kinetic_energy": "O 49%, Mg 33%"}, {"frequency_cm-1": 231, "symmetry": "A (∥ b)", "relative_intensity": 1, "raman_active": true, "kinetic_energy": "O 70%, Mg 23%"}, {"frequency_cm-1": 248, "symmetry": "B (⊥ b)", "relative_intensity": 3, "raman_active": true, "kinetic_energy": "Mg 57%, O 30%"}, {"frequency_cm-1": 266, "symmetry": "B (⊥ b)", "relative_intensity": 6, "raman_active": true, "kinetic_energy": "O 68%, Mg 25%"}, {"frequency_cm-1": 267, "symmetry": "A (∥ b)", "relative_intensity": 2, "raman_active": true, "kinetic_energy": "Mg 76%, O 16%"}, {"frequency_cm-1": 291, "symmetry": "A (∥ b)", "relative_intensity": 5, "raman_active": true, "kinetic_energy": "Mg 56%, O 38%"}, {"frequency_cm-1": 293, "symmetry": "B (⊥ b)", "relative_intensity": 11, "raman_active": true, "kinetic_energy": "Mg 49%, O 42%"}, {"frequency_cm-1": 304, "symmetry": "A (∥ b)", "relative_intensity": 13, "raman_active": true, "kinetic_energy": "Mg 50%, O 40%"}, {"frequency_cm-1": 305, "symmetry": "B (⊥ b)", "relative_intensity": 0, "raman_active": true, "kinetic_energy": "O 65%, Mg 29%"}, {"frequency_cm-1": 306, "symmetry": "B (⊥ b)", "relative_intensity": 6, "raman_active": true, "kinetic_energy": "O 52%, Mg 34%"}, {"frequency_cm-1": 324, "symmetry": "A (∥ b)", "relative_intensity": 1, "raman_active": true, "kinetic_energy": "O 73%, Mg 16%"}, {"frequency_cm-1": 326, "symmetry": "B (⊥ b)", "relative_intensity": 5, "raman_active": true, "kinetic_energy": "O 50%, Mg 41%"}, {"frequency_cm-1": 336, "symmetry": "A (∥ b)", "relative_intensity": 0, "raman_active": true, "kinetic_energy": "O 64%, Mg 30%"}, {"frequency_cm-1": 337, "symmetry": "A (∥ b)", "relative_intensity": 6, "raman_active": true, "kinetic_energy": "O 65%, Mg 29%"}, {"frequency_cm-1": 344, "symmetry": "A (∥ b)", "relative_intensity": 3, "raman_active": true, "kinetic_energy": "O 56%, Mg 32%"}, {"frequency_cm-1": 349, "symmetry": "B (⊥ b)", "relative_intensity": 5, "raman_active": true, "kinetic_energy": "O 63%, Mg 27%"}, {"frequency_cm-1": 359, "symmetry": "B (⊥ b)", "relative_intensity": 4, "raman_active": true, "kinetic_energy": "O 70%, Mg 26%"}, {"frequency_cm-1": 363, "symmetry": "B (⊥ b)", "relative_intensity": 15, "raman_active": true, "kinetic_energy": "O 65%, Mg 27%"}, {"frequency_cm-1": 364, "symmetry": "A (∥ b)", "relative_intensity": 0, "raman_active": true, "kinetic_energy": "O 71%, Mg 15%"}, {"frequency_cm-1": 374, "symmetry": "A (∥ b)", "relative_intensity": 7, "raman_active": true, "kinetic_energy": "O 55%, Mg 34%"}, {"frequency_cm-1": 378, "symmetry": "B (⊥ b)", "relative_intensity": 3, "raman_active": true, "kinetic_energy": "O 72%, Mg 22%"}, {"frequency_cm-1": 380, "symmetry": "A (∥ b)", "relative_intensity": 11, "raman_active": true, "kinetic_energy": "O 57%, Mg 37%"}, {"frequency_cm-1": 397, "symmetry": "B (⊥ b)", "relative_intensity": 38, "raman_active": true, "kinetic_energy": "Mg 48%, O 48%"}, {"frequency_cm-1": 431, "symmetry": "A (∥ b)", "relative_intensity": 14, "raman_active": true, "kinetic_energy": "O 68%, Mg 25%"}, {"frequency_cm-1": 433, "symmetry": "A (∥ b)", "relative_intensity": 4, "raman_active": true, "kinetic_energy": "O 61%, Mg 34%"}, {"frequency_cm-1": 434, "symmetry": "B (⊥ b)", "relative_intensity": 5, "raman_active": true, "kinetic_energy": "O 69%, Mg 23%"}, {"frequency_cm-1": 457, "symmetry": "B (⊥ b)", "relative_intensity": 13, "raman_active": true, "kinetic_energy": "O 58%, Mg 35%"}, {"frequency_cm-1": 498, "symmetry": "B (⊥ b)", "relative_intensity": 5, "raman_active": true, "kinetic_energy": "O 87%"}, {"frequency_cm-1": 503, "symmetry": "A (∥ b)", "relative_intensity": 0, "raman_active": true, "kinetic_energy": "O 92%"}, {"frequency_cm-1": 549, "symmetry": "A (∥ b)", "relative_intensity": 1, "raman_active": true, "kinetic_energy": "O 77%"}, {"frequency_cm-1": 564, "symmetry": "B (⊥ b)", "relative_intensity": 46, "raman_active": true, "kinetic_energy": "O 73%"}, {"frequency_cm-1": 708, "symmetry": "A (∥ b)", "relative_intensity": 4, "raman_active": true, "kinetic_energy": "O 84%, Se 15%", "motion": "stretches Se–O"}, {"frequency_cm-1": 720, "symmetry": "B (⊥ b)", "relative_intensity": 92, "raman_active": true, "kinetic_energy": "O 83%", "motion": "stretches Se–O"}, {"frequency_cm-1": 725, "symmetry": "A (∥ b)", "relative_intensity": 28, "raman_active": true, "kinetic_energy": "O 84%", "motion": "stretches Se–O"}, {"frequency_cm-1": 754, "symmetry": "B (⊥ b)", "relative_intensity": 29, "raman_active": true, "kinetic_energy": "O 83%", "motion": "stretches Se–O"}, {"frequency_cm-1": 782, "symmetry": "B (⊥ b)", "relative_intensity": 56, "raman_active": true, "kinetic_energy": "O 85%"}, {"frequency_cm-1": 796, "symmetry": "A (∥ b)", "relative_intensity": 2, "raman_active": true, "kinetic_energy": "O 82%, Mo 17%", "motion": "stretches Mo–O"}, {"frequency_cm-1": 826, "symmetry": "A (∥ b)", "relative_intensity": 0, "raman_active": true, "kinetic_energy": "O 91%", "motion": "stretches Se–O"}, {"frequency_cm-1": 844, "symmetry": "A (∥ b)", "relative_intensity": 100, "raman_active": true, "kinetic_energy": "O 81%, Mo 18%", "motion": "stretches Mo–O"}, {"frequency_cm-1": 850, "symmetry": "B (⊥ b)", "relative_intensity": 1, "raman_active": true, "kinetic_energy": "O 88%", "motion": "stretches Se–O"}, {"frequency_cm-1": 897, "symmetry": "B (⊥ b)", "relative_intensity": 70, "raman_active": true, "kinetic_energy": "O 82%, Mo 17%", "motion": "stretches Mo–O"}, {"frequency_cm-1": 903, "symmetry": "A (∥ b)", "relative_intensity": 2, "raman_active": true, "kinetic_energy": "O 84%, Mo 16%", "motion": "stretches Mo–O"}, {"frequency_cm-1": 932, "symmetry": "B (⊥ b)", "relative_intensity": 0, "raman_active": true, "kinetic_energy": "O 82%, Mo 17%", "motion": "stretches Mo–O"}, {"frequency_cm-1": 962, "symmetry": "B (⊥ b)", "relative_intensity": 17, "raman_active": true, "kinetic_energy": "O 96%", "motion": "stretches Mo–O"}, {"frequency_cm-1": 963, "symmetry": "A (∥ b)", "relative_intensity": 0, "raman_active": true, "kinetic_energy": "O 97%", "motion": "stretches Mo–O"}]}, "structure": {"cell": {"a": 5.259, "b": 8.415, "c": 6.943, "beta": 97.98}, "sites": [["Mg", "2a", 0.0386, 0, 0.2677], ["Mg", "2a", 0.4356, 0.8242, 0.0109], ["Mo", "2a", 0.4168, 0.3283, 0.4861], ["Se", "2a", 0.0391, 0.1293, 0.8781], ["O", "2a", 0.1604, 0.6592, 0.949], ["O", "2a", 0.1888, 0.3107, 0.8736], ["O", "2a", 0.1999, 0.4781, 0.5301], ["O", "2a", 0.254, 0.1461, 0.4573], ["O", "2a", 0.2651, 0.0346, 0.0375], ["O", "2a", 0.3276, 0.8202, 0.3106], ["O", "2a", 0.4693, 0.8696, 0.7339]], "relaxed_in": "r²SCAN", "starting_structure": "a guess, made by putting other elements into another crystal's structure, and relaxing or resizing it with learned potentials"}, "ground_state": {"method": "r²SCAN", "program": "dft", "energy_above_hull_meV_per_atom": 5, "magnetic_order": "none"}, "notes_on_the_results": {"notes": ["The second strongest line, at 720 cm⁻¹, is 92% as strong as the strongest, so a small error could make them change places.", "The Born charges, as means over directions and each element's atoms, are 2.34 for Mg, 4.00 for Mo, 2.67 for Se and −1.62 for O. A line's dipole needn't follow from the mean Born charges, since their principal values run from 1.85 to 2.74 for Mg, from 1.83 to 3.35 for Se and from −3.60 to −0.67 for O."]}, "run_times": {"this_property": ["r²SCAN DFPT Γ-point phonons, permittivity and Born charges with their ground state (22 atoms, 36 k-points, further k-points of its own for the field's response): 1.7 min on 16 vCPUs (Intel Xeon)."]}}